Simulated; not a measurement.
{"material": "R-3m B₁₃C₂(01-15) on Fm-3m MgO(100)", "family": "metals on semiconductors and insulators", "design": {"substrate": "MgO", "film": "B13C2", "fit": 1}, "method": "One abrupt interface between two stoichiometric slabs in vacuum, at 0 K, with the film strained to the substrate. Indices are on the axes of each space group's standard setting. Each crystal was relaxed beforehand in r²SCAN+rVV10 in VASP. The learned potential PET-MAD ranked its faces and endings, and with D3 chose the arrangement, and but for magnetic metals and some other magnets set the film's thinning and inner displacements and each slab's far face, which DFT holds as they are. r²SCAN+rVV10 in our DFT code (PAW, 480 eV, dipole correction) relaxed up to 6 Å on each side of the interface, and the same atoms of each slab alone, for up to three pairs of endings. The values are those of the pair with the highest work of separation less the cost of its two cuts, which is the potential's less what the bare slabs gain in DFT. Band edges are those of the unstrained bulk crystals in HSE06, plus any spin–orbit shift from r²SCAN in VASP, lined up by the atoms' potentials in each slab's middle, and followed to the interface along any field there.", "check_against_measurements": {"summary": "The barriers were compared with published measurements on 249 pairs, whatever face was measured and with a pair's two barriers related by its measured gap, and were 0.45 eV off for electrons and 0.53 for holes (root mean square), with the largest misses on wide gaps. Their differences between two substrates under one metal beat predicting none, though for electrons only narrowly without the gaps of over 5 eV, but those between two metals on one substrate didn't: they were 0.44 eV off against 0.38, though 70% of those measured at 0.2 eV or more had the right sign. The works were compared with those of 62 pairs, mostly from liquid drops on ceramics or glass and then raised by 28% (the median by which the solid metals' calculated surface energies exceed their liquids' measured surface tensions), and were 0.76 J/m² too high on average, most of all on nitrides, SiC and diamond, and their differences were worse than predicting none (1.04 against 0.54 J/m²). The dipole is unchecked. Where two metals' barriers were calculated to differ by 0.65 eV or more, the measured difference was typically a third of that, so a ranking of metals is the calculation's, and may not hold in real contacts. The 25 electron barriers that were calculated at 0.6 eV or less, with 1.5 eV or more for holes, were 0.5 eV too low on average. About a fifth of the library was added after this comparison: most of its magnets, ordered alloys and semimetals, every crystal of over 24 atoms, and those with Pr, Nd or a noble gas. Eleven electron barriers with those metals, seven of them Cr's, were then 0.77 eV off, or 0.43 without Cr on BN, which was 2.2 eV too low. Three more were stopped unfinished.", "properties": {"electron barrier": {"bar": "missed, with an error in a change of substrate of 0.63 eV, against a bar of 0.40 and 1.31 for predicting no change", "least_change_taken_as_resolved": "0.65 eV"}, "hole barrier": {"bar": "missed, with an error in a change of substrate of 0.80 eV, against a bar of 0.40 and 1.71 for predicting no change", "least_change_taken_as_resolved": "0.8 eV"}}, "failed": {"a barrier's change between two metals on one substrate": "an error of 0.44 eV, against a bar of 0.40 and 0.38 for predicting no change", "work of separation": "an error in a change of 1.04 J/m², against a bar of 0.45 and 0.54 for predicting no change"}}, "known_limit": "Against measurements of liquid metals on crystals with a gap, this method's works of separation did worse than predicting no change. They are those of ideal, clean faces, and can be many times the measured ones, above all on diamond, SiC and nitrides. Our DFT code often warns that a k-mesh, which is shifted off Γ, lacks the crystal's symmetry. For 107 bulk crystals with that warning, the HSE06 gaps were within 0.1 eV of VASP's. Its effect on the slabs is untested.", "warnings": ["Nothing tests how far the two crystals would react in time, or whether this interface could be grown. Other faces, endings or oxygen contents can give very different values."], "caution": "Some of these results are doubtful; see the notes after them.", "substrate": {"formula": "MgO", "space_group": "Fm-3m", "lattice_lengths_A": [4.185, 4.185, 4.185], "face": "(100)", "cells_in_the_ending": 1, "outer_planes_before_relaxing": "MgO, MgO at 2.1 Å", "on_the_relaxed_bare_face": "each element's outermost atom lies at a depth of 0.0 Å for O and 0.0 Å for Mg", "hse06_gap_eV": 6.69, "r2scan_rvv10_gap_without_spin_orbit_coupling_eV": 5.78, "spin_orbit_coupling_included": false, "bare_ionisation_energy_eV": 6.3, "bare_electron_affinity_eV": -0.39}, "film": {"formula": "B13C2", "space_group": "R-3m", "lattice_lengths_A": [5.644, 5.644, 12.078], "face": "(01-15)", "cells_in_the_ending": 1, "outer_planes_before_relaxing": "B₃, B₃ at 0.4 Å, B₃ at 0.7 Å, B₂C at 1.3 Å", "on_the_relaxed_bare_face": "each element's outermost atom lies at a depth of 0.0 Å for B and 1.3 Å for C", "note": "The lattice lengths are the unstrained crystal's, and the bare levels the strained film's.", "bare_work_function_eV": 4.8}, "fit": "1 cell of B₁₃C₂(01-15) on 6 of MgO(100), with [2-1-10] along [011], in 52.5 Å² and 183 atoms; the film is strained by +4.9% and −2.3% in the plane and −0.3% along its normal", "values": {"electron_barrier_eV": 2.55, "hole_barrier_eV": 4.15, "work_of_separation_J_per_m2": 1.32, "shortest_distance_across_A": 1.49, "interface_dipole_eV": 2.65}, "standard_errors": {}, "definitions": {"electron_barrier_eV": "The substrate's conduction edge less the Fermi level.", "hole_barrier_eV": "The Fermi level less the substrate's valence edge.", "work_of_separation_J_per_m2": "The energy to part the interface into two relaxed slabs, with the film still strained.", "shortest_distance_across_A": "The shortest distance between an atom of the substrate and one of the film.", "interface_dipole_eV": "How far joining raises the film's levels against the substrate's, from where a common vacuum level puts them."}, "search": ["the learned potential PET-MAD, with D3's dispersion, relaxed 30 placings of 3 pairs of endings, and has a work of separation of 1.65 J/m² for this one", "MgO ends, before relaxing and in one cell of its face, in MgO, MgO at 2.1 Å", "B₁₃C₂ ends, before relaxing and in one cell of its face, in B₃, B₃ at 0.4 Å, B₃ at 0.7 Å, B₂C at 1.3 Å"], "other_endings": ["in the same DFT with B₁₃C₂ ending in B₂C, B₃ at 0.9 Å, B₃ at 1.3 Å, B₃ at 1.6 Å, which ranks 0.14 J/m² behind: electron barrier 2.96 eV, hole barrier 3.74 eV, dipole +2.65 eV and work of separation 1.21 J/m², with a bare work function of 5.21 eV for B₁₃C₂ and B–O nearest across (its joined cell's furthest atom, of B, moved 0.94 Å)", "in the same DFT with B₁₃C₂ ending in B₂C, B₂C at 0.3 Å, B₃ at 0.9 Å, B₃ at 1.3 Å, which ranks 0.15 J/m² behind: electron barrier 3.25 eV, hole barrier 3.44 eV, dipole +2.53 eV and work of separation 1.14 J/m², with a bare work function of 5.39 eV for B₁₃C₂ and B–O nearest across (its joined cell's furthest atom, of B, moved 0.42 Å)"], "bonding": "shortest distance across 1.49 Å (B–O, the film's atom first); contacts within 1.17 times their covalent radii and 0.7 Å of both atoms' shortest: B–O 3.8 per nm² at 1.49–1.50 Å, B–Mg 7.6 per nm² at 2.34–2.63 Å", "structure": {"cell_A": [[-5.918, 0.0, 0.0], [-2.959, -8.877, 0.0], [0.0, 0.0, 43.2]], "symbols": "Mg O Mg O Mg O Mg O Mg O Mg O Mg O Mg O Mg O Mg O Mg O Mg O Mg O Mg O Mg O Mg O Mg O Mg O Mg O Mg O Mg O Mg O Mg O Mg O Mg O Mg O Mg O Mg O Mg O Mg O Mg O Mg O Mg O Mg O Mg O Mg O Mg O Mg O Mg O Mg O Mg O Mg O Mg O Mg O Mg O Mg O Mg O Mg O Mg O Mg O Mg O Mg O Mg O Mg O C B B B B C B B B B B B B B B C B B B B C B B B B B B B B B C B B B B C B B B B B B B B B C B B B B C B B B B B B B B B C B B B B C B B B B B B B B B", "substrate_atoms": 108, "positions_from_the_learned_potential_A": [[-5.92, -5.92, 7.28], [-4.44, -4.44, 7.26], [-4.44, -4.44, 9.37], [-5.92, -5.92, 9.39], [-2.96, -2.96, 11.46], [-4.44, -4.44, 11.48], [-4.44, -4.44, 13.56], [-5.92, -2.96, 13.56], [-5.92, -5.92, 15.65], [-4.44, -4.44, 15.65], [-4.44, -4.44, 17.75], [-2.96, -5.92, 17.75], [-5.92, -5.92, 19.85], [-4.44, -4.44, 19.83], [-4.44, -4.45, 21.92], [-5.92, -5.87, 21.97], [-5.9, -6.11, 24.03], [-4.55, -4.46, 24.38], [-5.92, -2.96, 7.28], [-4.44, -1.48, 7.26], [-4.44, -1.48, 9.37], [-5.92, -2.96, 9.39], [-2.96, -0.0, 11.46], [-4.44, -1.48, 11.48], [-4.44, -1.48, 13.56], [-5.92, -0.0, 13.56], [-5.92, -2.96, 15.65], [-4.44, -1.48, 15.65], [-4.44, -1.48, 17.75], [-2.96, -2.96, 17.75], [-5.92, -2.96, 19.85], [-4.43, -1.5, 19.83], [-4.41, -1.45, 21.92], [-5.92, -3.01, 21.96], [-5.9, -2.74, 24.01], [-4.4, -1.45, 23.93], [-2.96, -5.92, 7.28], [-1.48, -4.44, 7.26], [-1.48, -4.44, 9.37], [-2.96, -5.92, 9.39], [-5.92, -2.96, 11.46], [-1.48, -4.44, 11.48], [-1.48, -4.44, 13.56], [-2.96, -2.96, 13.56], [-2.96, -5.92, 15.65], [-1.48, -4.44, 15.65], [-1.48, -4.44, 17.75], [-5.92, -5.92, 17.75], [-2.96, -5.92, 19.85], [-1.48, -4.44, 19.84], [-1.5, -4.44, 21.94], [-2.97, -5.87, 21.96], [-2.98, -6.06, 24.28], [-1.63, -4.46, 24.32], [-2.96, -2.96, 7.28], [-1.48, -1.48, 7.26], [-1.48, -1.48, 9.37], [-2.96, -2.96, 9.39], [-0.0, -0.0, 11.46], [-1.48, -1.48, 11.48], [-1.48, -1.48, 13.56], [-2.96, -0.0, 13.56], [-2.96, -2.96, 15.65], [-1.48, -1.48, 15.65], [-1.48, -1.48, 17.75], [-5.92, -2.96, 17.75], [-2.96, -2.96, 19.85], [-1.48, -1.5, 19.83], [-1.49, -1.46, 21.92], [-2.97, -3.01, 21.98], [-2.96, -2.82, 24.18], [-1.47, -1.46, 23.9], [-2.96, -0.0, 7.28], [-4.44, -7.4, 7.26], [-4.44, -7.4, 9.37], [-2.96, -0.0, 9.39], [-2.96, -5.92, 11.46], [-4.44, -7.4, 11.48], [-4.44, -7.4, 13.56], [-5.92, -5.92, 13.56], [-5.92, -8.88, 15.65], [-4.44, -7.4, 15.65], [-4.44, -7.4, 17.75], [-0.0, -0.0, 17.75], [-5.91, -8.87, 19.84], [-4.43, -7.38, 19.83], [-4.41, -7.42, 21.94], [-5.91, -8.87, 21.87], [-2.91, -0.02, 24.13], [-4.39, -7.42, 23.94], [-0.0, -0.0, 7.28], [-7.4, -7.4, 7.26], [-7.4, -7.4, 9.37], [-0.0, -0.0, 9.39], [-5.92, -5.92, 11.46], [-7.4, -7.4, 11.48], [-7.4, -7.4, 13.56], [-2.96, -5.92, 13.56], [0.0, 0.0, 15.65], [-7.4, -7.4, 15.65], [-7.4, -7.4, 17.75], [-5.92, -8.88, 17.75], [-5.91, -0.0, 19.84], [-7.4, -7.38, 19.83], [-7.4, -7.41, 21.93], [-5.9, -0.01, 21.87], [-5.89, -0.0, 24.09], [-7.39, -7.42, 23.93], [-3.31, -5.05, 35.94], [-4.69, -4.6, 35.63], [-1.91, -4.63, 35.63], [-1.98, -2.66, 35.38], [-4.64, -2.68, 35.38], [-3.31, -2.05, 35.49], [-5.46, -8.06, 34.94], [-7.07, -8.06, 34.94], [-6.26, -5.1, 35.14], [-6.27, -2.24, 34.79], [-3.31, -6.0, 34.86], [-3.31, -0.67, 34.71], [-6.27, -6.66, 34.43], [-7.13, -3.73, 34.32], [-5.41, -3.73, 34.31], [-0.35, -0.91, 33.85], [-1.78, -0.17, 33.75], [-4.84, -0.17, 33.74], [-7.8, -7.31, 33.55], [-4.75, -7.31, 33.55], [-3.31, -6.56, 33.51], [-2.39, -3.79, 32.98], [-4.23, -3.79, 32.98], [-3.31, -0.83, 32.91], [-6.27, -6.82, 32.65], [-6.27, -1.66, 32.61], [-3.31, -5.27, 32.56], [-3.31, -2.41, 32.28], [-7.18, -8.32, 32.21], [-5.35, -8.32, 32.21], [-6.27, -5.55, 31.7], [-1.81, -4.8, 31.62], [-4.81, -4.8, 31.62], [-4.81, -3.06, 31.43], [-1.81, -3.07, 31.43], [-6.27, -2.31, 31.33], [-8.29, -8.4, 30.83], [-4.25, -8.4, 30.83], [-3.31, -5.44, 30.77], [-3.31, -2.58, 30.52], [-6.27, -6.25, 30.45], [-0.35, -1.0, 30.39], [-3.31, -7.01, 30.13], [-4.22, -4.09, 30.06], [-2.35, -4.08, 30.04], [-3.34, -1.3, 29.55], [-4.78, -0.54, 29.49], [-1.87, -0.55, 29.48], [-4.83, -7.68, 29.27], [-7.73, -7.68, 29.32], [-6.28, -6.91, 29.17], [-5.21, -4.22, 28.63], [-7.16, -4.18, 28.62], [-6.31, -1.24, 28.63], [-3.31, -7.2, 28.37], [-3.26, -2.1, 28.36], [-6.18, -5.64, 28.16], [-6.18, -2.8, 27.94], [-4.31, -8.71, 27.93], [-8.44, -8.73, 27.99], [-3.13, -6.08, 27.14], [-4.6, -5.26, 27.19], [-1.76, -5.14, 27.22], [-1.73, -3.4, 27.05], [-4.64, -3.46, 27.11], [-3.21, -2.66, 26.99], [-5.51, -8.66, 26.6], [-7.29, -8.71, 26.72], [-6.16, -5.77, 26.41], [-6.13, -3.01, 26.27], [-8.3, -7.4, 26.77], [-3.26, -1.19, 26.55], [-6.46, -7.36, 26.25], [-7.02, -4.39, 25.71], [-5.2, -4.41, 25.74]], "relaxed_positions_A": [[-5.92, -5.92, 7.28], [-4.44, -4.44, 7.26], [-4.44, -4.44, 9.37], [-5.92, -5.92, 9.39], [-2.96, -2.96, 11.46], [-4.44, -4.44, 11.48], [-4.44, -4.44, 13.56], [-5.92, -2.96, 13.56], [-5.92, -5.92, 15.65], [-4.44, -4.44, 15.65], [-4.44, -4.44, 17.75], [-2.96, -5.92, 17.75], [-5.92, -5.92, 19.85], [-4.44, -4.44, 19.84], [-4.44, -4.45, 21.91], [-5.92, -5.88, 22.0], [-5.9, -6.11, 24.07], [-4.57, -4.46, 24.46], [-5.92, -2.96, 7.28], [-4.44, -1.48, 7.26], [-4.44, -1.48, 9.37], [-5.92, -2.96, 9.39], [-2.96, -0.0, 11.46], [-4.44, -1.48, 11.48], [-4.44, -1.48, 13.56], [-5.92, 0.0, 13.56], [-5.92, -2.96, 15.65], [-4.44, -1.48, 15.65], [-4.44, -1.48, 17.75], [-2.96, -2.96, 17.75], [-5.92, -2.96, 19.85], [-4.43, -1.5, 19.84], [-4.41, -1.46, 21.94], [-5.92, -3.01, 21.98], [-5.9, -2.77, 24.02], [-4.4, -1.47, 23.94], [-2.96, -5.92, 7.28], [-1.48, -4.44, 7.26], [-1.48, -4.44, 9.37], [-2.96, -5.92, 9.39], [-5.92, -2.96, 11.46], [-1.48, -4.44, 11.48], [-1.48, -4.44, 13.56], [-2.96, -2.96, 13.56], [-2.96, -5.92, 15.65], [-1.48, -4.44, 15.65], [-1.48, -4.44, 17.75], [-5.92, -5.92, 17.75], [-2.96, -5.92, 19.85], [-1.48, -4.44, 19.85], [-1.5, -4.45, 21.94], [-2.97, -5.87, 22.0], [-2.98, -6.06, 24.27], [-1.65, -4.46, 24.38], [-2.96, -2.96, 7.28], [-1.48, -1.48, 7.26], [-1.48, -1.48, 9.37], [-2.96, -2.96, 9.39], [-0.0, -0.0, 11.46], [-1.48, -1.48, 11.48], [-1.48, -1.48, 13.56], [-2.96, 0.0, 13.56], [-2.96, -2.96, 15.65], [-1.48, -1.48, 15.65], [-1.48, -1.48, 17.75], [-5.92, -2.96, 17.75], [-2.96, -2.96, 19.85], [-1.48, -1.5, 19.84], [-1.48, -1.46, 21.94], [-2.96, -3.01, 22.0], [-2.95, -2.82, 24.22], [-1.46, -1.47, 23.94], [-2.96, -0.0, 7.28], [-4.44, -7.4, 7.26], [-4.44, -7.4, 9.37], [-2.96, -0.0, 9.39], [-2.96, -5.92, 11.46], [-4.44, -7.4, 11.48], [-4.44, -7.4, 13.56], [-5.92, -5.92, 13.56], [-5.92, -8.88, 15.65], [-4.44, -7.4, 15.65], [-4.44, -7.4, 17.75], [0.0, 0.0, 17.75], [-5.91, -8.87, 19.85], [-4.43, -7.38, 19.84], [-4.41, -7.42, 21.95], [-5.9, -8.87, 21.9], [-2.9, -0.01, 24.11], [-4.4, -7.42, 23.97], [-0.0, -0.0, 7.28], [-7.4, -7.4, 7.26], [-7.4, -7.4, 9.37], [-0.0, -0.0, 9.39], [-5.92, -5.92, 11.46], [-7.4, -7.4, 11.48], [-7.4, -7.4, 13.56], [-2.96, -5.92, 13.56], [0.0, 0.0, 15.65], [-7.4, -7.4, 15.65], [-7.4, -7.4, 17.75], [-5.92, -8.88, 17.75], [-5.91, -0.0, 19.85], [-7.4, -7.38, 19.84], [-7.4, -7.42, 21.95], [-5.9, -0.01, 21.9], [-5.88, -0.02, 24.13], [-7.39, -7.41, 23.96], [-3.34, -5.04, 36.03], [-4.72, -4.59, 35.72], [-1.94, -4.61, 35.72], [-2.01, -2.65, 35.47], [-4.67, -2.66, 35.48], [-3.34, -2.04, 35.58], [-5.49, -8.04, 35.03], [-7.1, -8.05, 35.03], [-6.29, -5.09, 35.23], [-6.3, -2.23, 34.88], [-3.35, -5.99, 34.95], [-3.34, -0.66, 34.8], [-6.3, -6.64, 34.52], [-7.16, -3.72, 34.41], [-5.44, -3.72, 34.41], [-0.38, -0.9, 33.94], [-1.81, -0.16, 33.84], [-4.87, -0.16, 33.84], [-7.83, -7.29, 33.64], [-4.78, -7.29, 33.64], [-3.34, -6.55, 33.61], [-2.42, -3.78, 33.07], [-4.26, -3.78, 33.07], [-3.34, -0.82, 33.0], [-6.3, -6.81, 32.74], [-6.31, -1.64, 32.7], [-3.34, -5.26, 32.65], [-3.34, -2.4, 32.37], [-7.21, -8.31, 32.31], [-5.38, -8.31, 32.3], [-6.3, -5.54, 31.79], [-1.84, -4.79, 31.72], [-4.84, -4.79, 31.72], [-4.85, -3.05, 31.52], [-1.84, -3.05, 31.52], [-6.3, -2.29, 31.43], [-8.32, -8.38, 30.92], [-4.28, -8.39, 30.92], [-3.34, -5.43, 30.86], [-3.34, -2.57, 30.61], [-6.3, -6.23, 30.54], [-0.38, -0.99, 30.48], [-3.35, -7.0, 30.23], [-4.24, -4.07, 30.16], [-2.39, -4.06, 30.14], [-3.37, -1.3, 29.59], [-4.82, -0.53, 29.57], [-1.9, -0.54, 29.56], [-4.87, -7.66, 29.36], [-7.78, -7.65, 29.41], [-6.32, -6.88, 29.25], [-5.23, -4.18, 28.73], [-7.21, -4.13, 28.72], [-6.34, -1.18, 28.71], [-3.36, -7.17, 28.46], [-3.31, -2.01, 28.34], [-6.22, -5.61, 28.26], [-6.21, -2.76, 28.01], [-4.34, -8.69, 28.01], [-8.47, -8.68, 28.06], [-3.16, -6.05, 27.23], [-4.63, -5.23, 27.29], [-1.8, -5.12, 27.31], [-1.77, -3.38, 27.12], [-4.67, -3.45, 27.21], [-3.25, -2.63, 26.99], [-5.54, -8.66, 26.66], [-7.34, -8.71, 26.77], [-6.2, -5.74, 26.49], [-6.15, -2.99, 26.34], [-8.31, -7.36, 26.83], [-3.38, -1.17, 26.5], [-6.47, -7.35, 26.31], [-7.05, -4.38, 25.77], [-5.21, -4.41, 25.81]], "largest_force_eV_per_A": 0.056}, "notes_on_the_results": {"warnings": ["The joined cell has rearranged, moving an atom of B in B₁₃C₂ by 1.4 Å, and another search could end elsewhere.", "Alone, the slab of B₁₃C₂ has rearranged, moving an atom of B by 1.3 Å, much as in the joined cell. Its bare levels are that slab's, and the work is measured against it."]}, "run_times": ["structure search with the learned potential PET-MAD and D3 (183 atoms): 484 s on 16 vCPUs (AMD EPYC).", "r²SCAN+rVV10 potentials and edges of a bulk crystal in our DFT code (2 atoms): 6 s on 16 vCPUs (Intel Xeon).", "HSE06 band edges of a bulk crystal in our DFT code (2 atoms): 4 s on 16 vCPUs (AMD EPYC).", "r²SCAN+rVV10 relaxation of a slab in our DFT code, 7 runs (75 to 183 atoms): 54 to 1,186 s each on 16 vCPUs (AMD EPYC, Intel Xeon).", "r²SCAN+rVV10 single point of a slab in our DFT code, 7 runs (75 to 183 atoms): 25 to 449 s each on 16 vCPUs (AMD EPYC, Intel Xeon)."]}